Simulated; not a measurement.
{"material": "Amm2 BaTiO₃(010) on P4₂/mnm Bi₂MgO₆(110)", "family": "junctions of semiconductors and insulators", "design": {"substrate": "Bi2MgO6", "film": "BaTiO3 Amm2", "fit": 1}, "method": "One abrupt interface between two stoichiometric slabs in vacuum, at 0 K, with the film strained to the substrate. Indices are on the axes of each space group's standard setting. Each crystal was relaxed beforehand in r²SCAN+rVV10 in VASP. The learned potential PET-MAD ranked its faces and endings, and with D3 chose the arrangement, and but for magnetic metals and some other magnets set the film's thinning and inner displacements and each slab's far face, which DFT holds as they are. r²SCAN+rVV10 in our DFT code (PAW, 480 eV, dipole correction) relaxed up to 6 Å on each side of the interface, and the same atoms of each slab alone, for up to three pairs of endings. The values are those of the pair with the highest work of separation less the cost of its two cuts, which is the potential's less what the bare slabs gain in DFT. Band edges are those of the unstrained bulk crystals in HSE06, plus any spin–orbit shift from r²SCAN in VASP, lined up by the atoms' potentials in each slab's middle, and followed to the interface along any field there.", "check_against_measurements": {"summary": "The valence offsets were compared with published measurements on 103 pairs, whatever face was measured, and the conduction offsets on 40, many of them derived from measured gaps. They were 0.91 and 0.93 eV off (root mean square). Half of the valence offsets were within 0.38 eV, but 19 missed by over 1 eV, and the worst by 3.9 eV. Sorted afterwards, those with a face that is said to be made neutral by a partly filled plane, or with a warning of a field, did no better than predicting no change, and those with a gap of over 6 eV were about 1.2 eV off. The work and the dipole are unchecked. About a fifth of the library was added after this comparison: most of its magnets, ordered alloys and semimetals, every crystal of over 24 atoms, and those with Pr, Nd or a noble gas.", "properties": {"valence offset": {"bar": "missed, with a mean error in a change of 0.92 eV, against a bar of 0.35 and 1.76 for predicting no change", "least_change_taken_as_resolved": "0.95 eV"}, "conduction offset": {"bar": "missed, with a mean error in a change of 0.70 eV, against a bar of 0.35 and 1.42 for predicting no change", "least_change_taken_as_resolved": "0.95 eV"}}}, "warnings": ["Spin–orbit coupling may close or invert Bi₂MgO₆'s gap, which these edges don't allow for, so they may be out by a few tenths of an eV.", "Nothing tests how far the two crystals would react in time, or whether this interface could be grown. Other faces, endings or oxygen contents can give very different values."], "caution": "Some of these results are doubtful; see the notes after them.", "substrate": {"formula": "Bi2MgO6", "space_group": "P4_2/mnm", "lattice_lengths_A": [4.826, 4.826, 9.764], "face": "(110)", "cells_in_the_ending": 1, "outer_planes_before_relaxing": "O₃, Bi₄Mg₂O₆ at 1.4 Å, O₃ at 2.7 Å", "on_the_relaxed_bare_face": "each element's outermost atom lies at a depth of 0.0 Å for O, 1.3 Å for Bi and 1.3 Å for Mg", "hse06_gap_eV": 1.07, "r2scan_rvv10_gap_without_spin_orbit_coupling_eV": 0.1, "spin_orbit_coupling_included": true, "bare_ionisation_energy_eV": 8.86, "bare_electron_affinity_eV": 7.79}, "film": {"formula": "BaTiO3", "space_group": "Amm2", "lattice_lengths_A": [3.972, 5.668, 5.683], "face": "(010)", "cells_in_the_ending": 1, "outer_planes_before_relaxing": "O, BaTiO at 1.4 Å, O₂ at 2.8 Å (the cut goes through a plane of O₂, and leaves it partly filled, with O)", "on_the_relaxed_bare_face": "each element's outermost atom lies at a depth of 0.0 Å for O, 1.0 Å for Ba and 1.3 Å for Ti", "note": "The lattice lengths are the unstrained crystal's, and the bare levels the strained film's.", "hse06_gap_eV": 3.52, "r2scan_rvv10_gap_without_spin_orbit_coupling_eV": 2.44, "spin_orbit_coupling_included": true, "bare_ionisation_energy_eV": 7.04, "bare_electron_affinity_eV": 3.53}, "fit": "3 cells of BaTiO₃(010) on 1 of Bi₂MgO₆(110), with [10-1] along [1-10], in 66.6 Å² and 231 atoms; the film is strained by +0.1% and −1.7% in the plane and +0.6% along its normal", "values": {"valence_offset_eV": 0.34, "conduction_offset_eV": 2.79, "work_of_separation_J_per_m2": 1.51, "shortest_distance_across_A": 2.1, "interface_dipole_eV": -1.47, "alignment": "staggered (type II), with the lower conduction edge in Bi₂MgO₆ and the higher valence edge in BaTiO₃"}, "standard_errors": {"valence_offset_eV": 0.2, "conduction_offset_eV": 0.2, "interface_dipole_eV": 0.2}, "definitions": {"valence_offset_eV": "The film's valence edge less the substrate's.", "conduction_offset_eV": "The film's conduction edge less the substrate's.", "work_of_separation_J_per_m2": "The energy to part the interface into two relaxed slabs, with the film still strained.", "shortest_distance_across_A": "The shortest distance between an atom of the substrate and one of the film.", "interface_dipole_eV": "How far joining raises the film's levels against the substrate's, from where a common vacuum level puts them.", "standard_errors": "Rough allowances for tied endings, a field in a slab, charge in r²SCAN's bands or a semimetal's gap on the k-mesh. They aren't statistical, and leave out the method's own error."}, "search": ["the learned potential PET-MAD, with D3's dispersion, relaxed 32 placings, and has a work of separation of 1.61 J/m² for this one", "Bi₂MgO₆ ends, before relaxing and in one cell of its face, in O₃, Bi₄Mg₂O₆ at 1.4 Å, O₃ at 2.7 Å", "BaTiO₃ ends, before relaxing and in one cell of its face, in O, BaTiO at 1.4 Å, O₂ at 2.8 Å (the cut goes through a plane of O₂, and leaves it partly filled, with O)"], "other_endings": [], "bonding": "shortest distance across 2.10 Å (O–Bi, the film's atom first); contacts within 1.17 times their covalent radii and 0.7 Å of both atoms' shortest: O–Bi 3.0 per nm² at 2.10 Å, Ti–O 1.5 per nm² at 2.11 Å, Ba–O 3.0 per nm² at 2.47–2.62 Å, Ba–Mg 1.5 per nm² at 3.41 Å", "structure": {"cell_A": [[6.825, 0.0, 0.0], [0.0, 9.764, 0.0], [0.0, 0.0, 57.6]], "symbols": "O O O Bi Bi Bi Bi Mg Mg O O O O O O O O O O O O Bi Bi Bi Bi Mg Mg O O O O O O O O O O O O Bi Bi Bi Bi Mg Mg O O O O O O O O O O O O Bi Bi Bi Bi Mg Mg O O O O O O O O O O O O Bi Bi Bi Bi Mg Mg O O O O O O O O O O O O Bi Bi Bi Bi Mg Mg O O O O O O O O O O O O Bi Bi Bi Bi Mg Mg O O O O O O O O O O Ba Ti O O O Ba Ti O O O Ba Ti O O O Ba Ti O O O Ba Ti O O O Ba Ti O O O Ba Ti O O O Ba Ti O O O Ba Ti O O O Ba Ti O O O Ba Ti O O O Ba Ti O O O Ba Ti O O O Ba Ti O O O Ba Ti O O O Ba Ti O O O Ba Ti O O O Ba Ti O O O Ba Ti O O O Ba Ti O O O Ba Ti O O", "substrate_atoms": 126, "positions_from_the_learned_potential_A": [[3.41, 0.0, 6.96], [3.39, 3.24, 7.06], [3.41, 6.52, 7.06], [0.01, 3.23, 8.49], [6.82, 6.54, 8.49], [3.41, 8.13, 8.24], [3.42, 1.64, 8.24], [6.82, 0.0, 8.51], [3.41, 4.88, 8.24], [5.52, 4.88, 8.13], [1.31, 4.89, 8.13], [5.57, 8.17, 8.24], [1.26, 1.6, 8.24], [1.26, 8.17, 8.24], [5.57, 1.6, 8.22], [3.41, 6.51, 9.69], [3.41, 3.24, 9.69], [3.42, 9.76, 9.64], [6.82, 9.76, 10.49], [6.82, 3.29, 10.52], [6.82, 6.48, 10.51], [3.41, 3.26, 11.79], [3.41, 6.51, 11.79], [6.82, 8.14, 11.86], [0.0, 1.62, 11.86], [3.41, 9.76, 11.76], [6.82, 4.88, 11.86], [2.06, 4.88, 11.81], [4.77, 4.88, 11.82], [2.09, 8.16, 11.8], [4.74, 1.6, 11.79], [4.74, 8.16, 11.8], [2.09, 1.6, 11.79], [0.0, 6.49, 13.12], [0.0, 3.27, 13.12], [0.0, 0.0, 13.16], [3.41, 0.0, 13.87], [3.41, 3.27, 13.91], [3.41, 6.49, 13.91], [0.0, 3.25, 15.22], [0.0, 6.51, 15.22], [3.41, 8.14, 15.22], [3.41, 1.63, 15.22], [0.0, 0.0, 15.22], [3.41, 4.88, 15.22], [5.47, 4.88, 15.22], [1.35, 4.88, 15.22], [5.51, 8.15, 15.22], [1.31, 1.61, 15.22], [1.31, 8.15, 15.22], [5.51, 1.61, 15.22], [3.41, 6.49, 16.53], [3.41, 3.27, 16.53], [3.41, 0.0, 16.57], [0.0, 0.0, 17.28], [0.0, 3.27, 17.32], [0.0, 6.49, 17.32], [3.41, 3.25, 18.63], [3.41, 6.51, 18.63], [0.0, 8.14, 18.63], [0.0, 1.63, 18.63], [3.41, 0.0, 18.63], [0.0, 4.88, 18.63], [2.06, 4.88, 18.63], [4.76, 4.88, 18.63], [2.1, 8.15, 18.63], [4.72, 1.61, 18.63], [4.72, 8.15, 18.63], [2.1, 1.61, 18.63], [0.0, 6.49, 19.94], [0.0, 3.27, 19.94], [0.0, 0.0, 19.98], [3.41, 0.0, 20.7], [3.41, 3.27, 20.74], [3.41, 6.49, 20.74], [0.0, 3.25, 22.05], [0.0, 6.51, 22.05], [3.41, 8.14, 22.05], [3.41, 1.63, 22.05], [0.0, 0.0, 22.05], [3.41, 4.88, 22.05], [5.47, 4.88, 22.05], [1.35, 4.88, 22.05], [5.51, 8.15, 22.05], [1.31, 1.61, 22.05], [1.31, 8.15, 22.05], [5.51, 1.61, 22.05], [3.41, 6.49, 23.36], [3.41, 3.27, 23.36], [3.41, 0.0, 23.4], [0.0, 0.0, 24.11], [0.0, 3.27, 24.15], [0.0, 6.49, 24.15], [3.42, 3.25, 25.47], [3.41, 6.51, 25.45], [0.01, 8.12, 25.42], [0.0, 1.65, 25.42], [3.41, 0.0, 25.47], [0.0, 4.88, 25.49], [2.06, 4.87, 25.49], [4.77, 4.89, 25.48], [2.11, 8.16, 25.48], [4.73, 1.6, 25.49], [4.73, 8.15, 25.53], [2.1, 1.62, 25.5], [0.05, 6.51, 26.84], [6.79, 3.26, 26.82], [0.02, 9.76, 26.7], [3.35, 0.02, 27.69], [3.46, 3.25, 27.59], [3.37, 6.48, 27.55], [6.72, 3.23, 28.92], [0.04, 6.56, 28.94], [3.44, 8.07, 28.91], [3.43, 1.68, 28.99], [0.11, 0.02, 28.56], [3.39, 4.87, 28.88], [5.47, 4.95, 29.01], [1.29, 4.82, 29.22], [5.57, 8.23, 28.91], [1.31, 1.65, 28.88], [1.32, 8.24, 28.98], [5.54, 1.47, 28.87], [3.32, 6.48, 30.16], [3.55, 3.28, 30.27], [3.7, 9.59, 30.46], [1.98, 0.75, 50.64], [6.54, 9.7, 49.61], [2.97, 0.08, 49.38], [2.1, 7.98, 49.47], [2.03, 0.71, 47.97], [4.37, 8.8, 48.1], [2.0, 8.1, 46.59], [5.36, 8.19, 46.64], [6.55, 9.65, 46.64], [4.3, 8.84, 45.22], [2.03, 0.7, 45.19], [6.53, 9.75, 43.77], [3.09, 0.06, 43.78], [1.99, 8.03, 43.77], [2.03, 0.7, 42.36], [4.31, 8.84, 42.34], [1.98, 8.12, 40.92], [5.36, 8.2, 40.92], [6.54, 9.66, 40.92], [4.3, 8.84, 39.51], [2.03, 0.7, 39.48], [6.53, 9.75, 38.07], [3.09, 0.06, 38.07], [1.99, 8.03, 38.07], [2.0, 0.76, 36.74], [4.26, 8.88, 36.65], [1.96, 8.11, 35.24], [5.25, 8.14, 35.19], [6.55, 9.73, 35.32], [4.33, 8.86, 33.81], [2.01, 0.76, 34.01], [6.19, 9.58, 31.77], [2.78, 0.02, 32.28], [2.02, 8.1, 32.45], [1.54, 0.88, 31.47], [4.25, 4.0, 50.64], [1.99, 3.19, 49.61], [5.25, 3.34, 49.38], [4.38, 1.47, 49.47], [4.31, 3.96, 47.97], [6.64, 2.29, 48.1], [4.27, 1.59, 46.59], [0.81, 1.68, 46.64], [2.0, 3.14, 46.64], [6.58, 2.33, 45.22], [4.31, 3.96, 45.19], [1.98, 3.24, 43.77], [5.36, 3.32, 43.78], [4.27, 1.52, 43.77], [4.3, 3.96, 42.36], [6.58, 2.33, 42.34], [4.26, 1.61, 40.92], [0.81, 1.69, 40.92], [1.99, 3.15, 40.92], [6.58, 2.33, 39.51], [4.31, 3.96, 39.48], [1.98, 3.24, 38.07], [5.36, 3.32, 38.07], [4.27, 1.52, 38.07], [4.28, 3.99, 36.68], [6.54, 2.39, 36.67], [4.22, 1.58, 35.24], [0.78, 1.49, 35.19], [2.0, 3.26, 35.23], [6.52, 2.32, 33.8], [4.24, 4.04, 33.7], [1.91, 3.25, 32.28], [5.38, 3.03, 32.51], [4.24, 1.57, 32.48], [6.39, 2.84, 31.01], [6.53, 7.26, 50.64], [4.27, 6.45, 49.61], [0.7, 6.59, 49.38], [6.65, 4.72, 49.47], [6.58, 7.21, 47.97], [2.09, 5.54, 48.1], [6.55, 4.85, 46.59], [3.08, 4.93, 46.64], [4.27, 6.4, 46.64], [2.03, 5.58, 45.22], [6.58, 7.21, 45.19], [4.26, 6.49, 43.77], [0.81, 6.57, 43.78], [6.54, 4.78, 43.77], [6.58, 7.21, 42.36], [2.03, 5.58, 42.34], [6.53, 4.86, 40.92], [3.09, 4.95, 40.92], [4.27, 6.4, 40.92], [2.03, 5.58, 39.51], [6.58, 7.21, 39.48], [4.26, 6.49, 38.07], [0.81, 6.57, 38.07], [6.54, 4.78, 38.07], [6.58, 7.23, 36.71], [2.02, 5.62, 36.63], [6.49, 4.81, 35.29], [3.02, 4.83, 35.21], [4.31, 6.47, 35.26], [2.07, 5.68, 33.79], [6.55, 7.36, 33.83], [4.28, 6.42, 32.4], [0.71, 6.5, 32.59], [6.6, 4.9, 32.64], [6.71, 6.97, 31.02]], "relaxed_positions_A": [[3.41, 0.0, 6.96], [3.39, 3.24, 7.06], [3.41, 6.52, 7.06], [0.01, 3.23, 8.49], [6.82, 6.54, 8.49], [3.41, 8.13, 8.24], [3.42, 1.64, 8.24], [6.82, 0.0, 8.51], [3.41, 4.88, 8.24], [5.52, 4.88, 8.13], [1.31, 4.89, 8.13], [5.57, 8.17, 8.24], [1.26, 1.6, 8.24], [1.26, 8.17, 8.24], [5.57, 1.6, 8.22], [3.41, 6.51, 9.69], [3.41, 3.24, 9.69], [3.42, 9.76, 9.64], [6.82, 9.76, 10.49], [6.82, 3.29, 10.52], [6.82, 6.48, 10.51], [3.41, 3.26, 11.79], [3.41, 6.51, 11.79], [6.82, 8.14, 11.86], [0.0, 1.62, 11.86], [3.41, 9.76, 11.76], [6.82, 4.88, 11.86], [2.06, 4.88, 11.81], [4.77, 4.88, 11.82], [2.09, 8.16, 11.8], [4.74, 1.6, 11.79], [4.74, 8.16, 11.8], [2.09, 1.6, 11.79], [0.0, 6.49, 13.12], [0.0, 3.27, 13.12], [0.0, 0.0, 13.16], [3.41, 0.0, 13.87], [3.41, 3.27, 13.91], [3.41, 6.49, 13.91], [0.0, 3.25, 15.22], [0.0, 6.51, 15.22], [3.41, 8.14, 15.22], [3.41, 1.63, 15.22], [0.0, 0.0, 15.22], [3.41, 4.88, 15.22], [5.47, 4.88, 15.22], [1.35, 4.88, 15.22], [5.51, 8.15, 15.22], [1.31, 1.61, 15.22], [1.31, 8.15, 15.22], [5.51, 1.61, 15.22], [3.41, 6.49, 16.53], [3.41, 3.27, 16.53], [3.41, 0.0, 16.57], [0.0, 0.0, 17.28], [0.0, 3.27, 17.32], [0.0, 6.49, 17.32], [3.41, 3.25, 18.63], [3.41, 6.51, 18.63], [0.0, 8.14, 18.63], [0.0, 1.63, 18.63], [3.41, 0.0, 18.63], [0.0, 4.88, 18.63], [2.06, 4.88, 18.63], [4.76, 4.88, 18.63], [2.1, 8.15, 18.63], [4.72, 1.61, 18.63], [4.72, 8.15, 18.63], [2.1, 1.61, 18.63], [0.0, 6.49, 19.94], [0.0, 3.27, 19.94], [0.0, 0.0, 19.98], [3.41, 0.0, 20.7], [3.41, 3.27, 20.74], [3.41, 6.49, 20.74], [0.0, 3.25, 22.05], [0.0, 6.51, 22.05], [3.41, 8.14, 22.05], [3.41, 1.63, 22.05], [0.0, 0.0, 22.05], [3.41, 4.88, 22.05], [5.47, 4.88, 22.05], [1.35, 4.88, 22.05], [5.51, 8.15, 22.05], [1.31, 1.61, 22.05], [1.31, 8.15, 22.05], [5.51, 1.61, 22.05], [3.41, 6.49, 23.36], [3.41, 3.27, 23.36], [3.41, 0.0, 23.4], [0.0, 0.0, 24.11], [0.0, 3.27, 24.15], [0.0, 6.49, 24.15], [3.43, 3.25, 25.48], [3.41, 6.5, 25.45], [0.01, 8.12, 25.43], [0.0, 1.64, 25.43], [3.41, 0.0, 25.5], [0.0, 4.88, 25.5], [2.07, 4.86, 25.46], [4.77, 4.88, 25.45], [2.1, 8.15, 25.44], [4.73, 1.6, 25.45], [4.73, 8.15, 25.49], [2.1, 1.61, 25.46], [0.06, 6.51, 26.82], [6.79, 3.26, 26.81], [0.03, 9.76, 26.7], [3.34, 0.01, 27.67], [3.46, 3.23, 27.57], [3.36, 6.48, 27.52], [6.71, 3.22, 28.93], [0.03, 6.55, 28.94], [3.44, 8.08, 28.92], [3.41, 1.65, 29.01], [0.08, 0.01, 28.59], [3.39, 4.86, 28.86], [5.47, 4.94, 28.96], [1.29, 4.82, 29.18], [5.55, 8.21, 28.83], [1.3, 1.64, 28.83], [1.33, 8.23, 28.93], [5.52, 1.48, 28.82], [3.32, 6.47, 30.13], [3.52, 3.27, 30.23], [3.74, 9.59, 30.43], [1.95, 0.76, 50.65], [6.52, 9.72, 49.62], [2.95, 0.1, 49.39], [2.08, 7.99, 49.48], [2.01, 0.72, 47.98], [4.34, 8.81, 48.11], [1.97, 8.12, 46.6], [5.34, 8.2, 46.65], [6.52, 9.67, 46.64], [4.28, 8.85, 45.22], [2.01, 0.72, 45.2], [6.51, 9.76, 43.78], [3.07, 0.08, 43.78], [1.97, 8.05, 43.78], [2.01, 0.72, 42.37], [4.28, 8.85, 42.34], [1.96, 8.13, 40.93], [5.34, 8.22, 40.93], [6.52, 9.67, 40.93], [4.28, 8.85, 39.52], [2.01, 0.72, 39.49], [6.51, 9.76, 38.08], [3.07, 0.08, 38.08], [1.97, 8.05, 38.08], [1.97, 0.78, 36.71], [4.25, 8.9, 36.64], [1.95, 8.12, 35.24], [5.25, 8.14, 35.22], [6.54, 9.74, 35.29], [4.32, 8.86, 33.81], [2.01, 0.78, 33.98], [6.23, 9.62, 31.93], [2.78, 0.05, 32.31], [2.0, 8.12, 32.43], [1.57, 0.9, 31.42], [4.23, 4.02, 50.65], [1.97, 3.21, 49.62], [5.22, 3.35, 49.39], [4.35, 1.49, 49.48], [4.29, 3.98, 47.98], [6.62, 2.3, 48.11], [4.25, 1.61, 46.6], [0.79, 1.7, 46.65], [1.97, 3.16, 46.64], [6.56, 2.34, 45.22], [4.28, 3.97, 45.2], [1.96, 3.25, 43.78], [5.34, 3.33, 43.78], [4.25, 1.54, 43.78], [4.28, 3.97, 42.37], [6.56, 2.34, 42.34], [4.23, 1.62, 40.93], [0.79, 1.71, 40.93], [1.97, 3.16, 40.93], [6.56, 2.34, 39.52], [4.28, 3.97, 39.49], [1.96, 3.25, 38.08], [5.34, 3.33, 38.08], [4.25, 1.54, 38.08], [4.26, 4.01, 36.65], [6.54, 2.4, 36.64], [4.22, 1.59, 35.23], [0.78, 1.51, 35.24], [2.0, 3.27, 35.21], [6.53, 2.34, 33.78], [4.25, 4.07, 33.68], [1.92, 3.27, 32.31], [5.4, 3.07, 32.52], [4.24, 1.6, 32.46], [6.41, 2.85, 30.98], [6.5, 7.27, 50.65], [4.25, 6.46, 49.62], [0.67, 6.61, 49.39], [6.63, 4.74, 49.48], [6.56, 7.23, 47.98], [2.07, 5.56, 48.11], [6.52, 4.86, 46.6], [3.06, 4.95, 46.65], [4.25, 6.41, 46.64], [2.01, 5.6, 45.22], [6.56, 7.23, 45.2], [4.23, 6.51, 43.78], [0.79, 6.59, 43.78], [6.52, 4.79, 43.78], [6.56, 7.23, 42.37], [2.01, 5.6, 42.34], [6.51, 4.88, 40.93], [3.07, 4.96, 40.93], [4.25, 6.42, 40.93], [2.01, 5.6, 39.52], [6.56, 7.23, 39.49], [4.23, 6.51, 38.08], [0.79, 6.59, 38.08], [6.52, 4.79, 38.08], [6.56, 7.25, 36.69], [2.01, 5.64, 36.6], [6.49, 4.83, 35.28], [3.03, 4.84, 35.25], [4.3, 6.48, 35.25], [2.05, 5.69, 33.76], [6.54, 7.36, 33.81], [4.28, 6.46, 32.41], [0.72, 6.51, 32.59], [6.58, 4.91, 32.6], [6.69, 7.0, 30.99]], "largest_force_eV_per_A": 0.045}, "notes_on_the_results": {"warnings": ["In the slab of BaTiO₃, the elements' potentials have shifted from the bulk's by amounts that differ by 0.25 eV, and their mean places its edges.", "BaTiO₃'s bare levels, and so the dipole, are those of its partly filled plane, and may be far from a real surface's. So may the line-up, where the crystals hardly bond.", "In r²SCAN's narrower gaps the two crystals' bands overlap, so charge that passes between them may make the offsets too small.", "The joined cell has rearranged, moving an atom of O in BaTiO₃ by 2.4 Å, and another search could end elsewhere."]}, "run_times": ["structure search with the learned potential PET-MAD and D3 (231 atoms): 815 s on 16 vCPUs (Intel Xeon).", "r²SCAN+rVV10 potentials and edges of a bulk crystal in our DFT code, 2 runs (5 to 18 atoms): 6 to 17 s each on 16 vCPUs (AMD EPYC, Intel Xeon).", "HSE06 band edges of a bulk crystal in our DFT code, 2 runs (5 to 18 atoms): 12 to 19 s each on 16 vCPUs (AMD EPYC, Intel Xeon).", "r²SCAN+rVV10 relaxation of a slab in our DFT code, 3 runs (105 to 231 atoms): 213 to 1,267 s each on 16 vCPUs (Intel Xeon).", "r²SCAN+rVV10 single point of a slab in our DFT code, 3 runs (105 to 231 atoms): 46 to 524 s each on 16 vCPUs (Intel Xeon)."]}